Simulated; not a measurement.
{"reaction": "MoF6 + CH3OH → Mo(CH3O)F5 + HF", "what": "Protolysis in the gas: the CH3O of CH3OH takes the place of F on Mo, and that leaves with its H.", "about": "One reaction of two uncharged molecules in the gas. The first is a precursor for atomic layer or chemical vapour deposition, a fragment of one or the product of its earlier exchanges, and the other a co-reactant, etchant, by-product or radical that it may meet. Such reactions run where doses overlap, and are only analogues of those on a surface. The reaction was listed by rule, so the same pair may react faster in another way, and its molecules may never have been made. Each is taken as a monomer, though some, such as BH3 and many of Al's, dimerise. Formulas show which atoms are joined, and no multiple bonds.", "method": {"program": "PySCF 2.15.1, in Gaussian basis sets with density fitting. Elements beyond Kr have scalar-relativistic core potentials, and lighter ones no relativity.", "search": "The learned potential OrbMol-v2 searched each molecule's shapes, conformers and spins. It sought the path from random guesses with the bonds half made, and by drawing the free molecules together, and followed each saddle down on both sides. Isomers of one complex are taken to interconvert freely.", "structures": "The lowest few forms of each molecule and the lowest path's saddles were relaxed in ωB97X-D3(BJ), in def2-TZVP with def2-SVP on C and H. So were that path's intermediates, and the reactants' complex and the deepest one where the potential binds them by over 34 kJ/mol, in one whole spin. That functional also gave the harmonic vibrations (by finite differences), the dipoles, the Mayer bond orders and the Hirshfeld charges, whose free atoms are spherical, spin-restricted Hartree–Fock ones.", "energies": "Single points on those structures in def2-TZVPD, with no counterpoise correction. ωB97M-V is the main method, and each molecule has the spin that is lowest in it. Open shells are unrestricted, and so is a singlet saddle, pair's complex or molecule with a partly filled d shell, where ωB97X-D3(BJ) finds that lower. Those states were tested for stability only in that functional, from which the others start. The d⁰ molecules of Cr, Ru and Os were tested too, unless a doubt says otherwise, but are taken as open shells only where all four functionals prefer that by 8 kJ/mol or more, since exact exchange favours it. Other singlet molecules are restricted and untested. r²SCAN has no exact exchange, and usually puts barriers too low. Spin–orbit coupling is left out, but for the levels of free O, OH and halogen atoms, which are from separate first-order PBE0 runs in our DFT code.", "CCSD(T)": "On restricted Hartree–Fock orbitals with a frozen core, in def2-TZVPP, plus MP2's change on going to def2-QZVPP. It isn't extrapolated to a complete basis. Transition metals' outer s and p shells, and the d shells of Ga to Br and In to I, are correlated in these valence bases with no counterpoise correction, which overbinds their saddles and complexes (by up to 26 kJ/mol, or 39%, in a few tests in MP2).", "thermal_terms": "Ideal gases at 1 bar, of rigid rotors with unscaled harmonic vibrations, each in one conformer. The entropy of modes under about 100 cm⁻¹ is damped by Grimme's formula. All the methods share these terms.", "rates": "Transition-state theory from the free reactants over each saddle, with Eckart's tunnelling. That is in series with their meeting, as hard spheres 5 Å across, and with the products' parting, by detailed balance with such a meeting (or for a single product, with its falling apart at kT/h). They're forward rates, in the limit of high pressure, with any complex in a steady state. An error of 10 kJ/mol changes one eightfold at 300 °C. The shared entropies' error can be tenfold too, and isn't in the spread."}, "known_errors": ["Against measurements on small molecules, ωB97M-V missed three of our five marks. Its reaction enthalpies are off by 7 kJ/mol on average (8%) in 27 cases with no transition metal, which passed, and by 20 (24%) in 14 with one, which missed. Its 16 rates of abstraction are off threefold on average, which passed. Its 12 other rates are off twentyfold, and their changes between like cases by 106%, which missed. The worst are its only two of transition metals: Ti(NMe2)4 with NH3 is ten million times too slow, for no known reason, and Fe(CO)4 with H2, which changes spin, 20,000 times too fast. Its 20 activation energies are off by 7 kJ/mol (42%), which missed. In that order CCSD(T), which lacks that Ti case, is off by 6%, 16%, elevenfold, eightfold and 21%. Four more cases have no calculated rate. Nearly all the rates are of silanes and germanes, and none is of Mo, W, Ru, Rh or Ir, nor of an exchange between centres, a silylation, an addition to an oxo or a transfer of O.", "In 47 random cases with a rate, most of them small, a separate search from other random starts gave one over ten times higher in 1 (2%), by 300,000 times, and over ten times lower in 2.", "DFT refines only the potential's lowest saddle for a stage, unless that fails. "], "molecules": {"MoF6": {"spin": "singlet", "reacting_bonds": ["Mo–F 1.82 Å, order 0.97"], "charges_e": ["Mo +1.15"], "dipole_D": 0.0, "symmetry_number": 24}, "CH3OH": {"spin": "singlet", "reacting_bonds": ["H–O 0.96 Å, order 0.98"], "dipole_D": 1.78, "symmetry_number": 1}, "Mo(CH3O)F5": {"spin": "singlet", "reacting_bonds": ["Mo–O 1.79 Å, order 1.17"], "charges_e": ["Mo +1.09"], "dipole_D": 4.69, "symmetry_number": 1}, "HF": {"spin": "singlet", "reacting_bonds": ["H–F 0.93 Å, order 0.97"], "dipole_D": 1.9, "symmetry_number": 1}}, "reaction_enthalpy_at_298_K_kJ_mol": {"ωB97M-V": -30.5, "PW6B95-D3(BJ)": -37.9, "PBE0-D3(BJ)": -35.6, "r²SCAN-D4": -29.4, "CCSD(T)": -46.1, "range": "16.7 kJ/mol, 47% of their mean size", "signs": "agree"}, "of_which_zero_point_kJ_mol": -5.6, "reaction_entropy_at_298_K_J_mol_K": 2.4, "ωB97M-V_reaction_free_energy_at_1_bar_kJ_mol": {"100 °C": -31.1, "200 °C": -30.9, "300 °C": -30.9, "400 °C": -30.9}, "paths": [{"whole_spin": "singlet", "tries": 192, "path": "The lowest found. A lower one may exist.", "stages": [{"saddle_between": "the reactants' complex and the products' complex, by descents in DFT", "imaginary_mode_cm-1": "424i", "enthalpy_over_the_free_reactants_at_298_K_kJ_mol": {"ωB97M-V": 39.3, "PW6B95-D3(BJ)": 37.8, "PBE0-D3(BJ)": 39.5, "r²SCAN-D4": 27.2, "CCSD(T)": 35.7, "range": "12.3 kJ/mol, 34% of their mean size", "signs": "agree"}, "of_which_zero_point_kJ_mol": 0.6, "entropy_at_298_K_J_mol_K": -164.1, "parting": ["Mo–F 2.23 Å, order 0.47", "H–O 1.28 Å, order 0.35"], "forming": ["Mo–O 2.02 Å, order 0.77", "H–F 1.08 Å, order 0.59"], "charge_on_the_first_reactants_atoms_e": -0.08, "structure_Å": "Mo 0.00 0.00 0.00; F -1.59 0.60 -0.69; F -0.91 -1.57 0.12; F 0.02 -0.88 -2.05; F 0.05 1.69 0.72; F 0.14 -0.31 1.80; F 1.63 -0.78 -0.12; C 0.47 2.43 -1.82; H 0.87 3.12 -1.06; H 0.92 2.65 -2.80; H -0.62 2.53 -1.87; O 0.84 1.09 -1.48; H 0.49 0.09 -2.19"}]}], "rates": {"°C": [100, 200, 300, 400], "log10_rate_constant_cm3_per_molecule_and_s": {"ωB97M-V": [-20.5, -19.1, -18.2, -17.6], "PW6B95-D3(BJ)": [-20.2, -19.0, -18.1, -17.5], "PBE0-D3(BJ)": [-20.5, -19.1, -18.2, -17.6], "r²SCAN-D4": [-18.8, -17.8, -17.1, -16.6], "CCSD(T)": [-19.9, -18.7, -17.9, -17.3], "range": [1.7, 1.3, 1.1, 1.0]}, "ωB97M-V_log10_chance_per_collision": [-11.1, -9.8, -8.9, -8.3], "ωB97M-V_limited_at_300_°C_by": "a saddle", "ωB97M-V_tunnelling_factor_at_the_highest_saddle": [1.1, 1.1, 1.1, 1.0]}, "run_times": ["search over shapes, conformers and spins, with the learned potential OrbMol-v2, 4 runs (2 to 11 atoms): 12 to 40 s each on 4 vCPUs (AMD EPYC).", "ωB97X-D3(BJ) relaxations and vibrations, and single points in four functionals, in PySCF, 2 runs (7 to 11 atoms): 222 to 794 s each on 8 vCPUs (AMD EPYC, Intel Xeon).", "ωB97X-D3(BJ) relaxations and vibrations, and single points in four functionals, in PySCF, 2 runs (2 to 6 atoms): 10 to 31 s each on 4 vCPUs (AMD EPYC).", "search for a reaction's path, with the learned potential OrbMol-v2, 2 runs (13 atoms): 366 to 460 s each on 16 vCPUs (AMD EPYC).", "ωB97X-D3(BJ) saddle search and vibrations, and single points in four functionals, in PySCF (13 atoms): 2,067 s on 8 vCPUs (AMD EPYC).", "CCSD(T) in a triple-zeta basis, and MP2 in that and a quadruple-zeta one, in PySCF (13 atoms): 3,182 s on 32 vCPUs (AMD EPYC).", "CCSD(T) in a triple-zeta basis, and MP2 in that and a quadruple-zeta one, in PySCF, 2 runs (7 to 11 atoms): 585 to 1,583 s each on 16 vCPUs (AMD EPYC).", "CCSD(T) in a triple-zeta basis, and MP2 in that and a quadruple-zeta one, in PySCF, 2 runs (2 to 6 atoms): 4 to 21 s each on 4 vCPUs (AMD EPYC)."]}